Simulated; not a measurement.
{"subject": "Diffusion of Ge along the Σ7 (321)[-111] symmetric tilt boundary of Al (fcc)", "series": ["Solutes and the host's own atoms diffusing along the Σ7 (321)[-111] symmetric tilt boundary of Al (fcc), in which the moving element changes", "Diffusion of Ge along grain boundaries of Al (fcc), in which the boundary changes", "Diffusion of Ge along the Σ7 (321)[-111] symmetric tilt boundary of metals, in which the host changes"], "method": "Plane-wave PAW r²SCAN, at a cutoff of 360 eV, with no spin–orbit coupling, zero-point energy, tunnelling or entropy. The periodic cell has 208 sites and one defect, 10.2 Å from its images. Its size is fixed, as are the atoms at its second boundary, 14.3 Å away. The perfect crystal's cell has 108 sites, and meshes that are about as dense. A learned potential proposed the defect's forms and the hops between them, some of several atoms at once, within about 4.5 Å of the boundary. An optimiser of ours then relaxed on r²SCAN's forces the forms that might be lowest, and the forms and saddles of the lowest routes, aiming at 0.03 eV/Å, on 4 k-points and with a Gaussian smearing of 0.25 eV. Those runs had no spin. It passed by those of the host's hops that the potential, corrected by the case's DFT results, put about 0.3 eV or more under their route's top. Each relaxed hop was traced from end to end, in steps that move no atom by more than about 1 Å, so a short one may have no points but its ends and its top. No frequencies were calculated. Each energy is a single point on 17 k-points, with a search for lower electronic states, extrapolated from a smearing of 0.15 eV. There the program solves a few k-points and interpolates to the rest, and the search's trials take a coarser mesh. The other methods are such single points on r²SCAN's deciding structures, on 17 k-points, scaled to their own volume of Al: PBEsol (300 eV, lengths × 1.0048) and RPBE (300 eV, lengths × 1.0177). Lengths, charges and moments are r²SCAN's. A route is a chain of hops that carries Ge on without end, at least partly along the named direction, and its migration barrier is its highest point over that defect's lowest form. A guest and its vacancy or extra atom travel together, within about half the cell's width, so routes on which they part are left out. Each activation energy counts from the lowest state in its own cell, so where the boundary binds the mover it can have a higher one than the crystal and still carry more. An activation energy adds the cost of forming that defect from the lowest state of Ge in the same cell, with the host's atoms taken from or given to the perfect crystal.", "known_errors": "In random cases without a gap, a second search, twice as hard and on another potential, changed the easiest direction's value by 0.03 eV on average (2% of the mean value), and by over 0.1 eV in 4 of 32, and the other direction's by 0.02 eV on average (1% of the mean value), and by over 0.1 eV in 3 of 32. In tests, mostly of metals' grain boundaries, a new search in a cell of about twice the area changed the easiest direction's value by 0.15 eV on average (8% of the mean value), and by over 0.1 eV in 7 of 12, and the other direction's by 0.13 eV on average (6% of the mean value), and by over 0.1 eV in 3 of 11. One ordered boundary or interface at 0 K isn't a real one, which is more disordered and has many routes.", "lab_check": "This sort missed its lab check, of activation energies in metals. Differences between guests in one metal were off by 0.41 eV, or 148% of their measured size. Differences between metals' self-diffusion were off by 0.50 eV, or 54% of their measured size. Most guests' measurements are of the triple product, which includes segregation, and were compared with the route's top over the guest in the perfect crystal. The median of three of our higher-energy boundaries stood for a polycrystal. Each was taken in its easiest direction, though a real polycrystal needs the harder ones too.", "clean_boundary": {"method": "r²SCAN", "crystal": "fcc", "sigma": 7, "disorientation_deg": 38.21, "energy_J_m2": 0.642, "excess_volume_A": 0.44, "work_of_separation_J_m2": 1.57, "roomiest_hole_radius_A": 2.24, "roomiest_hole_radius_in_the_bulk_A": 2.0, "repeat_in_coincidence_cells": 1, "found_by": "A search of 1,942 trials on interatomic potentials, ranked by the learned PET-MAD, varied the grains' slide, the boundary's number of atoms and its repeat, at the crystal's composition. r²SCAN relaxed the lowest candidates, and this is the lowest of those that ended soundly, or the simplest that ties with it."}, "in_the_perfect_crystal": [{"defect": "Ge on a site", "searched": {"PET-MAD": {"starts": 5, "forms": 1}, "r²SCAN": {"forms": 1}}, "forms": [{"form": "A", "Ge": {"neighbours_A": {"Al": [2.84, 2.84, 2.84, 2.84, 2.84, 2.84, 2.84, 2.84, 2.84, 2.84, 2.84, 2.84]}, "next_atom_beyond_those_A": 3.99, "Voronoi_volume_A3": 16.2, "from_the_nearest_Al_site_A": 0.0}, "over_the_lowest_form_eV": {"r²SCAN": 0.0}}], "lowest_form_over_the_lowest_state_of_Ge_here_eV": {"r²SCAN": 0.0, "PBEsol": 0.0, "RPBE": 0.0}}, {"defect": "Ge in place of Al, with one Al vacancy", "searched": {"PET-MAD": {"starts": 20, "forms": 5, "paths": 14}, "r²SCAN": {"forms": 2, "paths": 2, "further_tops_looked_at": 3}}, "forms": [{"form": "A", "Ge": {"neighbours_A": {"Al": [2.76, 2.76, 2.77, 2.77, 2.84, 2.85, 2.89, 2.89, 2.89, 2.89, 2.92]}, "next_atom_beyond_those_A": 3.88, "Voronoi_volume_A3": 17.5, "from_the_nearest_Al_site_A": 0.12}, "emptiest_Al_site_before_it_was_emptied": {"neighbours_A": {"Al": [2.82, 2.82, 2.82, 2.82, 2.82, 2.82, 2.82, 2.82, 2.82, 2.82, 2.82, 2.82]}, "next_atom_beyond_those_A": 3.99, "Voronoi_volume_A3": 15.9}, "nearest_atom_to_that_site_now_A": 2.71, "Ge_to_that_A": 2.71, "over_the_lowest_form_eV": {"r²SCAN": 0.0}}, {"form": "B", "Ge": {"neighbours_A": {"Al": [2.82, 2.83, 2.84, 2.84, 2.84, 2.84, 2.84, 2.84, 2.84, 2.84, 2.87, 2.87]}, "next_atom_beyond_those_A": 3.98, "Voronoi_volume_A3": 16.3, "from_the_nearest_Al_site_A": 0.01}, "emptiest_Al_site_before_it_was_emptied": {"neighbours_A": {"Al": [2.82, 2.82, 2.82, 2.82, 2.82, 2.82, 2.82, 2.82, 2.82, 2.82, 2.82, 2.82]}, "next_atom_beyond_those_A": 3.99, "Voronoi_volume_A3": 15.9}, "nearest_atom_to_that_site_now_A": 2.76, "Ge_to_that_A": 4.89, "over_the_lowest_form_eV": {"r²SCAN": 0.14}}], "lowest_form_over_the_lowest_state_of_Ge_here_eV": {"r²SCAN": 0.58, "PBEsol": 0.65, "RPBE": 0.53}, "main_hops": [{"hop": 1, "between_forms": ["A", "A"], "atoms_that_move_A": [["Ge", 2.59]], "Ge_at_the_top": {"neighbours_A": {"Al": [2.56, 2.56, 2.56, 2.56]}, "next_atom_beyond_those_A": 3.08, "Voronoi_volume_A3": 19.9}, "top_over_its_two_ends_eV": {"r²SCAN": [0.47, 0.47]}, "top_over_the_lowest_form_eV": {"r²SCAN": 0.47}}, {"hop": 2, "between_forms": ["A", "B"], "atoms_that_move_A": [["Al", 2.71]], "Al_at_the_top": {"neighbours_A": {"Al": [2.58, 2.58, 2.59, 2.59, 3.03, 3.05, 3.07, 3.08]}, "next_atom_beyond_those_A": 3.67, "Voronoi_volume_A3": 19.9}, "top_over_its_two_ends_eV": {"r²SCAN": [0.79, 0.64]}, "top_over_the_lowest_form_eV": {"r²SCAN": 0.79}}], "lowest_route_in_any_direction": {"hops_in_a_repeat": 7, "repeat_A": 2.83, "highest_hop": 2, "migration_barrier_eV": {"r²SCAN": 0.79, "PBEsol": 0.64, "RPBE": 0.61}}}, {"defect": "Ge as an interstitial, or on a site beside an interstitial Al atom", "not_calculated": "The learned potential put this defect's forms, and any routes that it found, over 1 eV above another's."}], "at_the_boundary": [{"defect": "Ge on a site", "searched": {"PET-MAD": {"starts": 32, "forms": 16}, "r²SCAN": {"forms": 3}}, "forms": [{"form": "A", "Ge": {"height_A": 0.53, "neighbours_A": {"Al": [2.59, 2.65, 2.69, 2.71, 2.71, 2.73, 2.74, 2.87, 3.18, 3.24]}, "next_atom_beyond_those_A": 3.66, "Voronoi_volume_A3": 16.6, "from_the_nearest_Al_site_A": 0.11}, "over_the_lowest_form_eV": {"r²SCAN": 0.0}}, {"form": "B", "Ge": {"height_A": 1.15, "neighbours_A": {"Al": [2.66, 2.69, 2.69, 2.7, 2.74, 2.83, 2.87, 2.98, 3.14, 3.32]}, "next_atom_beyond_those_A": 3.55, "Voronoi_volume_A3": 17.8, "from_the_nearest_Al_site_A": 0.28}, "over_the_lowest_form_eV": {"r²SCAN": 0.04}}, {"form": "C", "Ge": {"height_A": 0.74, "neighbours_A": {"Al": [2.68, 2.68, 2.69, 2.72, 2.75, 2.79, 2.85, 2.87, 3.07, 3.19, 3.36]}, "next_atom_beyond_those_A": 3.89, "Voronoi_volume_A3": 17.2, "from_the_nearest_Al_site_A": 0.12}, "over_the_lowest_form_eV": {"r²SCAN": 0.08}}], "lowest_form_over_the_lowest_state_of_Ge_here_eV": {"r²SCAN": 0.0, "PBEsol": 0.0, "RPBE": 0.0}}, {"defect": "Ge in place of Al, with one Al vacancy", "searched": {"PET-MAD": {"starts": 292, "forms": 285, "paths": 682}, "r²SCAN": {"forms": 17, "paths": 10, "further_tops_looked_at": 7}}, "forms": [{"form": "A", "Ge": {"height_A": 0.74, "neighbours_A": {"Al": [2.62, 2.68, 2.68, 2.69, 2.72, 2.79, 2.81, 2.84, 3.22, 3.31]}, "next_atom_beyond_those_A": 3.78, "Voronoi_volume_A3": 17.1, "from_the_nearest_Al_site_A": 0.09}, "emptiest_Al_site_before_it_was_emptied": {"height_A": 0.5, "neighbours_A": {"Al": [2.61, 2.67, 2.68, 2.7, 2.72, 2.72, 2.79, 2.8, 2.97, 3.15]}, "next_atom_beyond_those_A": 3.73, "Voronoi_volume_A3": 16.3}, "nearest_atom_to_that_site_now_A": 2.3, "Ge_to_that_A": 2.99, "over_the_lowest_form_eV": {"r²SCAN": 0.0}}, {"form": "B", "Ge": {"height_A": 0.54, "neighbours_A": {"Al": [2.59, 2.62, 2.67, 2.7, 2.71, 2.72, 2.75, 2.89, 3.2, 3.24]}, "next_atom_beyond_those_A": 3.62, "Voronoi_volume_A3": 16.5, "from_the_nearest_Al_site_A": 0.13}, "emptiest_Al_site_before_it_was_emptied": {"height_A": 0.5, "neighbours_A": {"Al": [2.61, 2.67, 2.68, 2.7, 2.72, 2.72, 2.79, 2.8, 2.97, 3.15]}, "next_atom_beyond_those_A": 3.73, "Voronoi_volume_A3": 16.3}, "nearest_atom_to_that_site_now_A": 2.31, "Ge_to_that_A": 4.89, "over_the_lowest_form_eV": {"r²SCAN": 0.04}}, {"form": "C", "Ge": {"height_A": 2.76, "neighbours_A": {"Al": [2.67, 2.71, 2.72, 2.83, 2.85, 2.86, 2.89, 2.89, 2.91, 2.92]}, "next_atom_beyond_those_A": 3.81, "Voronoi_volume_A3": 18.0, "from_the_nearest_Al_site_A": 0.16}, "emptiest_Al_site_before_it_was_emptied": {"height_A": 0.7, "neighbours_A": {"Al": [2.67, 2.73, 2.73, 2.73, 2.76, 2.82, 2.82, 2.84, 2.97, 2.98, 3.22]}, "next_atom_beyond_those_A": 3.88, "Voronoi_volume_A3": 16.9}, "nearest_atom_to_that_site_now_A": 2.3, "Ge_to_that_A": 2.68, "over_the_lowest_form_eV": {"r²SCAN": 0.35}}, {"form": "D", "Ge": {"height_A": 0.83, "neighbours_A": {"Al": [2.64, 2.67, 2.68, 2.72, 2.73, 2.75, 2.89, 3.08, 3.29, 3.39]}, "next_atom_beyond_those_A": 3.78, "Voronoi_volume_A3": 18.7, "from_the_nearest_Al_site_A": 0.22}, "emptiest_Al_site_before_it_was_emptied": {"height_A": 2.81, "neighbours_A": {"Al": [2.75, 2.76, 2.79, 2.8, 2.81, 2.82, 2.83, 2.83, 2.83, 2.84, 2.92]}, "next_atom_beyond_those_A": 3.98, "Voronoi_volume_A3": 16.7}, "nearest_atom_to_that_site_now_A": 2.61, "Ge_to_that_A": 2.63, "over_the_lowest_form_eV": {"r²SCAN": 0.36}}], "lowest_form_over_the_lowest_state_of_Ge_here_eV": {"r²SCAN": 0.29, "PBEsol": 0.32, "RPBE": 0.28}, "main_hops": [{"hop": 1, "between_forms": ["one that isn't listed", "one that isn't listed"], "atoms_that_move_A": [["Al", 2.42]], "Al_at_the_top": {"height_A": 1.3, "neighbours_A": {"Ge": [2.59], "Al": [2.61, 2.73, 2.78, 2.82, 2.89, 3.1, 3.14]}, "next_atom_beyond_those_A": 3.61, "Voronoi_volume_A3": 20.3}, "top_over_the_lowest_form_eV": {"r²SCAN": 0.48}}, {"hop": 2, "between_forms": ["one that isn't listed", "C"], "atoms_that_move_A": [["Al", 2.29]], "Al_at_the_top": {"height_A": 0.73, "neighbours_A": {"Ge": [2.55], "Al": [2.66, 2.71, 2.8, 2.96, 3.01, 3.08]}, "next_atom_beyond_those_A": 3.41, "Voronoi_volume_A3": 20.3}, "top_over_the_lowest_form_eV": {"r²SCAN": 0.49}}, {"hop": 3, "between_forms": ["one that isn't listed", "D"], "atoms_that_move_A": [["Al", 2.62]], "Al_at_the_top": {"height_A": 1.51, "neighbours_A": {"Ge": [2.56], "Al": [2.65, 2.78, 2.81, 2.85, 2.92]}, "next_atom_beyond_those_A": 3.34, "Voronoi_volume_A3": 21.1}, "top_over_the_lowest_form_eV": {"r²SCAN": 0.56}}, {"hop": 4, "between_forms": ["D", "C"], "atoms_that_move_A": [["Ge", 2.53]], "Ge_at_the_top": {"height_A": 1.36, "neighbours_A": {"Al": [2.56, 2.58, 2.63, 2.72, 2.8, 3.03]}, "next_atom_beyond_those_A": 3.33, "Voronoi_volume_A3": 19.9}, "top_over_its_two_ends_eV": {"r²SCAN": [0.21, 0.22]}, "top_over_the_lowest_form_eV": {"r²SCAN": 0.58}}], "lowest_route_along_[-111]": {"hops_in_a_repeat": 11, "repeat_A": {"[-111]": 2.31, "[1-45]": 4.32}, "highest_hop": 4, "migration_barrier_eV": {"r²SCAN": 0.58, "PBEsol": 0.53, "RPBE": 0.45}}, "lowest_route_along_[1-45]": {"hops_in_a_repeat": 11, "repeat_A": {"[-111]": 2.31, "[1-45]": 4.32}, "highest_hop": 4, "migration_barrier_eV": {"r²SCAN": 0.58, "PBEsol": 0.53, "RPBE": 0.45}}}, {"defect": "Ge as an interstitial, or on a site beside an interstitial Al atom", "searched": {"PET-MAD": {"starts": 230, "forms": 71, "paths": 601}, "r²SCAN": {"forms": 5, "paths": 3, "further_tops_looked_at": 21}}, "forms": [{"form": "A", "Ge": {"height_A": 1.87, "neighbours_A": {"Al": [2.44, 2.57, 2.59, 2.64, 2.67, 2.77, 2.79]}, "next_atom_beyond_those_A": 3.12, "Voronoi_volume_A3": 16.3, "from_the_nearest_Al_site_A": 0.85}, "Al_atom_farthest_off_a_site": {"height_A": 0.53, "neighbours_A": {"Ge": [2.44], "Al": [2.64, 2.64, 2.69, 2.73, 2.77, 2.78, 2.83, 2.86, 3.0]}, "next_atom_beyond_those_A": 3.69, "Voronoi_volume_A3": 15.5, "from_the_nearest_Al_site_A": 1.64}, "Ge_to_that_A": 2.44, "host_atoms_well_off_their_sites": 1, "over_the_lowest_form_eV": {"r²SCAN": 0.0}}, {"form": "B", "Ge": {"height_A": 0.7, "neighbours_A": {"Al": [2.44, 2.56, 2.56, 2.64, 2.75, 2.78, 2.81, 2.82, 3.05, 3.1]}, "next_atom_beyond_those_A": 3.51, "Voronoi_volume_A3": 15.4, "from_the_nearest_Al_site_A": 1.77}, "over_the_lowest_form_eV": {"r²SCAN": 0.08}}, {"form": "C", "Ge": {"height_A": 0.61, "neighbours_A": {"Al": [2.56, 2.58, 2.62, 2.62, 2.78, 2.8, 2.86]}, "next_atom_beyond_those_A": 3.27, "Voronoi_volume_A3": 17.5, "from_the_nearest_Al_site_A": 0.66}, "Al_atom_farthest_off_a_site": {"height_A": 0.26, "neighbours_A": {"Al": [2.48, 2.59, 2.62, 2.71, 2.71, 2.72, 2.76, 2.85], "Ge": [2.58]}, "next_atom_beyond_those_A": 3.51, "Voronoi_volume_A3": 15.3, "from_the_nearest_Al_site_A": 1.89}, "Ge_to_that_A": 2.58, "host_atoms_well_off_their_sites": 1, "over_the_lowest_form_eV": {"r²SCAN": 0.46}}], "lowest_form_over_the_lowest_state_of_Ge_here_eV": {"r²SCAN": 0.3, "PBEsol": 0.24, "RPBE": 0.23}, "main_hops": [{"hop": 1, "between_forms": ["B", "C"], "atoms_that_move_A": [["Ge", 2.94], ["Al", 2.08]], "Ge_at_the_top": {"height_A": 0.76, "neighbours_A": {"Al": [2.44, 2.53, 2.56, 2.68, 2.69, 2.89, 3.0, 3.01]}, "next_atom_beyond_those_A": 3.54, "Voronoi_volume_A3": 17.8}, "top_over_its_two_ends_eV": {"r²SCAN": [0.8, 0.42]}, "top_over_the_lowest_form_eV": {"r²SCAN": 0.88}}], "lowest_route_along_[-111]": {"hops_in_a_repeat": 2, "repeat_A": {"[-111]": 2.31, "[1-45]": 4.32}, "highest_hop": 1, "migration_barrier_eV": {"r²SCAN": 0.88, "PBEsol": 0.86, "RPBE": 0.75}}, "lowest_route_along_[1-45]": {"hops_in_a_repeat": 2, "repeat_A": {"[-111]": 2.31, "[1-45]": 4.32}, "highest_hop": 1, "migration_barrier_eV": {"r²SCAN": 0.88, "PBEsol": 0.86, "RPBE": 0.75}}}], "result": {"in the perfect crystal": {"carried_in_r²SCAN_by": "Ge in place of Al, with one Al vacancy", "activation_energy_eV": {"r²SCAN": 1.37, "PBEsol": 1.29, "RPBE": 1.14}}, "along [-111]": {"carried_in_r²SCAN_by": "Ge in place of Al, with one Al vacancy", "activation_energy_eV": {"r²SCAN": 0.86, "PBEsol": 0.85, "RPBE": 0.73}}, "along [1-45]": {"carried_in_r²SCAN_by": "Ge in place of Al, with one Al vacancy", "activation_energy_eV": {"r²SCAN": 0.86, "PBEsol": 0.85, "RPBE": 0.73}}, "segregation_energy_eV_negative_if_bound": {"r²SCAN": -0.4, "PBEsol": -0.27, "RPBE": -0.26}, "easiest_top_over_the_lowest_state_in_the_perfect_crystal_eV": {"r²SCAN": 0.46, "PBEsol": 0.58, "RPBE": 0.47}, "easiest_direction_less_the_perfect_crystal_eV": {"r²SCAN": -0.5, "PBEsol": -0.44, "RPBE": -0.41}, "agreement": "The methods agree on the sign. In r²SCAN, PBEsol and RPBE the activation energy is lower along the boundary. They span 0.09 eV, or 18% of the largest.", "with_the_segregation_energy_counted": {"about": "That difference plus the segregation energy is the change in the activation energy of the flux of Ge, while it's dilute and in equilibrium with the perfect crystal. A strongly bound one soon fills its sites, and then gains less.", "easiest_direction_less_the_perfect_crystal_eV": {"r²SCAN": -0.9, "PBEsol": -0.71, "RPBE": -0.67}, "agreement": "The methods agree on the sign. In r²SCAN, PBEsol and RPBE that flux has a lower activation energy along the boundary. They span 0.23 eV, or 26% of the largest."}, "log10_rates": {"about": "The common logarithm of (kT/h) exp(−E/kT), per second, with that activation energy as E. The prefactor is assumed, and entropies and correlation are left out, so it may be off by a few powers of ten.", "at_100_C": {"easiest direction": {"r²SCAN": 1.3, "PBEsol": 1.4, "RPBE": 3.0, "spread": 1.7}, "perfect crystal": {"r²SCAN": -5.6, "PBEsol": -4.5, "RPBE": -2.5, "spread": 3.1}}, "at_400_C": {"easiest direction": {"r²SCAN": 6.7, "PBEsol": 6.8, "RPBE": 7.7, "spread": 1.0}, "perfect crystal": {"r²SCAN": 2.9, "PBEsol": 3.5, "RPBE": 4.6, "spread": 1.7}}}}, "structures": {"of": "Ge in place of Al, with one Al vacancy, at the boundary, relaxed in r²SCAN", "cell_A": [[9.2253, -4.3147, 0.0], [9.2253, 8.6294, 0.0], [0.0, 0.0, 28.6391]], "boundary_at_z_A": 14.32, "symbols": "Al Al Al Al Al Al Al Al Al Al Al Al Al Al Al Al Al Al Al Al Al Al Al Al Al Al Al Al Al Al Al Al Al Al Al Al Al Al Al Al Al Al Al Al Al Al Al Al Al Al Al Al Al Al Al Al Al Al Al Al Al Al Al Al Al Al Al Al Al Al Al Al Al Al Al Al Al Al Al Al Al Al Al Al Al Al Al Al Al Al Al Al Al Al Al Al Al Al Al Al Al Al Al Al Al Al Al Al Al Al Al Al Al Al Al Al Al Al Al Al Al Al Al Al Al Al Al Al Al Al Al Al Al Al Al Al Al Al Al Al Al Al Al Al Al Al Al Al Al Al Al Al Al Al Al Al Al Al Al Al Al Al Al Al Al Al Al Al Al Al Al Al Al Al Al Al Al Al Al Al Al Al Al Al Al Al Al Al Al Al Al Al Al Al Al Al Al Al Al Al Al Al Al Al Al Al Ge", "lowest_form_A": [[0.85, 4.32, 0.5], [0.96, 1.6, 0.66], [-1.57, 3.04, 1.02], [3.22, 4.66, 1.96], [1.38, 3.29, 26.8], [1.42, 6.31, 27.45], [3.55, 4.68, 27.94], [7.77, 4.32, 0.5], [7.88, 1.6, 0.66], [5.35, 3.04, 1.02], [10.14, 4.66, 1.96], [8.3, 3.29, 26.8], [8.34, 6.31, 27.45], [10.47, 4.68, 27.94], [5.47, 8.63, 0.5], [5.58, 5.92, 0.66], [3.04, 7.36, 1.02], [7.83, 8.97, 1.96], [6.0, 7.6, 26.8], [6.04, 10.63, 27.45], [8.16, 8.99, 27.94], [12.38, 8.63, 0.5], [12.5, 5.92, 0.66], [9.96, 7.36, 1.02], [14.75, 8.97, 1.96], [12.91, 7.6, 26.8], [12.96, 10.63, 27.45], [15.08, 8.99, 27.94], [0.9, 6.21, 2.44], [0.89, 3.34, 3.0], [-1.38, 4.9, 3.43], [3.22, 6.48, 4.01], [3.22, 3.71, 4.59], [0.91, 5.24, 5.1], [0.91, 2.46, 5.65], [-1.38, 4.01, 6.17], [3.22, 5.54, 6.71], [0.92, 7.08, 7.26], [0.92, 4.31, 7.81], [0.92, 1.54, 8.34], [-1.37, 3.07, 8.86], [3.23, 4.61, 9.41], [0.94, 6.16, 9.99], [0.96, 3.38, 10.54], [-1.37, 4.91, 10.97], [3.24, 6.45, 11.54], [3.27, 3.74, 12.23], [1.04, 5.24, 12.7], [1.04, 2.46, 13.52], [1.31, 6.94, 14.94], [3.77, 5.55, 15.32], [-0.93, 3.98, 16.18], [1.36, 2.47, 16.57], [1.4, 5.22, 17.12], [3.65, 3.72, 17.7], [-0.92, 2.15, 18.28], [-0.93, 4.9, 18.86], [1.38, 3.38, 19.34], [1.37, 6.15, 19.87], [3.67, 4.61, 20.45], [-0.92, 3.07, 21.0], [1.38, 1.53, 21.52], [1.38, 4.3, 22.06], [1.38, 7.07, 22.6], [3.67, 5.54, 23.15], [-0.92, 4.0, 23.69], [1.38, 2.43, 24.19], [1.36, 5.23, 24.77], [3.71, 3.71, 25.27], [-0.92, 2.14, 25.82], [-0.91, 4.86, 26.57], [7.82, 6.21, 2.43], [7.81, 3.34, 3.0], [5.54, 4.9, 3.43], [10.14, 6.48, 4.01], [10.14, 3.71, 4.6], [7.83, 5.24, 5.1], [7.83, 2.45, 5.64], [5.54, 4.01, 6.17], [10.13, 5.55, 6.72], [7.84, 7.09, 7.24], [7.84, 4.31, 7.79], [7.85, 1.53, 8.32], [5.55, 3.07, 8.86], [10.14, 4.6, 9.41], [7.84, 6.18, 9.9], [7.87, 3.36, 10.49], [5.54, 4.89, 10.98], [10.14, 6.48, 11.52], [10.13, 3.72, 12.26], [7.85, 5.32, 12.49], [7.84, 2.22, 13.22], [5.69, 3.88, 13.65], [8.36, 4.29, 14.82], [8.22, 7.0, 14.96], [10.77, 5.54, 15.33], [5.98, 4.0, 16.28], [8.29, 2.38, 16.72], [8.31, 5.28, 17.29], [10.57, 3.7, 17.72], [5.98, 2.15, 18.31], [5.98, 4.92, 18.89], [8.29, 3.38, 19.38], [8.3, 6.16, 19.94], [10.59, 4.6, 20.46], [5.99, 3.07, 21.0], [8.3, 1.53, 21.52], [8.3, 4.3, 22.08], [8.3, 7.08, 22.61], [10.59, 5.54, 23.15], [6.0, 4.0, 23.7], [8.3, 2.42, 24.2], [8.28, 5.23, 24.77], [10.63, 3.71, 25.26], [6.0, 2.14, 25.82], [6.01, 4.86, 26.57], [5.51, 10.53, 2.43], [5.5, 7.66, 3.0], [3.23, 9.21, 3.43], [7.83, 10.8, 4.01], [7.83, 8.02, 4.59], [5.52, 9.55, 5.1], [5.52, 6.76, 5.64], [3.22, 8.32, 6.17], [7.83, 9.86, 6.71], [5.53, 11.4, 7.24], [5.53, 8.62, 7.79], [5.53, 5.84, 8.32], [3.23, 7.38, 8.86], [7.84, 8.93, 9.4], [5.54, 10.5, 9.9], [5.55, 7.69, 10.48], [3.2, 9.22, 10.96], [7.87, 10.77, 11.54], [7.8, 8.07, 12.26], [5.52, 9.66, 12.48], [5.5, 6.59, 13.18], [3.36, 8.25, 13.63], [6.02, 8.64, 14.81], [5.95, 11.36, 14.97], [8.42, 9.82, 15.46], [3.67, 8.28, 16.27], [5.97, 6.72, 16.72], [6.0, 9.59, 17.31], [8.28, 8.02, 17.74], [3.66, 6.44, 18.3], [3.68, 9.22, 18.89], [5.98, 7.69, 19.39], [5.99, 10.49, 19.93], [8.29, 8.93, 20.45], [3.68, 7.38, 21.0], [5.98, 5.84, 21.54], [5.99, 8.62, 22.07], [5.99, 11.4, 22.61], [8.28, 9.85, 23.15], [3.69, 8.32, 23.69], [5.99, 6.74, 24.2], [5.97, 9.55, 24.77], [8.32, 8.02, 25.27], [3.69, 6.46, 25.82], [3.7, 9.17, 26.57], [12.43, 10.53, 2.44], [12.42, 7.66, 3.0], [10.15, 9.21, 3.43], [14.75, 10.8, 4.01], [14.75, 8.02, 4.59], [12.44, 9.55, 5.1], [12.44, 6.77, 5.64], [10.14, 8.32, 6.17], [14.75, 9.86, 6.71], [12.45, 11.4, 7.25], [12.45, 8.63, 7.78], [12.44, 5.85, 8.32], [10.15, 7.4, 8.87], [14.76, 8.92, 9.4], [12.46, 10.5, 9.91], [12.46, 7.7, 10.47], [10.12, 9.28, 11.03], [14.79, 10.76, 11.53], [14.71, 8.07, 12.24], [12.44, 9.64, 12.48], [12.37, 6.62, 13.14], [10.24, 8.3, 13.63], [12.96, 8.62, 14.81], [12.76, 11.38, 14.93], [15.28, 9.96, 15.44], [10.61, 8.25, 16.27], [12.92, 6.71, 16.73], [12.91, 9.61, 17.29], [15.21, 8.04, 17.71], [10.6, 6.44, 18.32], [10.6, 9.25, 18.85], [12.91, 7.7, 19.38], [12.91, 10.49, 19.93], [15.21, 8.92, 20.45], [10.61, 7.39, 20.99], [12.91, 5.84, 21.54], [12.91, 8.62, 22.07], [12.91, 11.4, 22.61], [15.2, 9.85, 23.15], [10.61, 8.32, 23.69], [12.91, 6.74, 24.2], [12.89, 9.55, 24.77], [15.24, 8.02, 25.27], [10.6, 6.46, 25.82], [10.62, 9.17, 26.57], [-1.24, 3.87, 13.58]], "top_of_the_easiest_route_A": [[0.85, 4.32, 0.5], [0.96, 1.6, 0.66], [-1.57, 3.04, 1.02], [3.22, 4.66, 1.96], [1.38, 3.29, 26.8], [1.42, 6.31, 27.45], [3.55, 4.68, 27.94], [7.77, 4.32, 0.5], [7.88, 1.6, 0.66], [5.35, 3.04, 1.02], [10.14, 4.66, 1.96], [8.3, 3.29, 26.8], [8.34, 6.31, 27.45], [10.47, 4.68, 27.94], [5.47, 8.63, 0.5], [5.58, 5.92, 0.66], [3.04, 7.36, 1.02], [7.83, 8.97, 1.96], [6.0, 7.6, 26.8], [6.04, 10.63, 27.45], [8.16, 8.99, 27.94], [12.38, 8.63, 0.5], [12.5, 5.92, 0.66], [9.96, 7.36, 1.02], [14.75, 8.97, 1.96], [12.91, 7.6, 26.8], [12.96, 10.63, 27.45], [15.08, 8.99, 27.94], [0.9, 6.21, 2.43], [0.89, 3.35, 3.0], [-1.39, 4.9, 3.44], [3.21, 6.49, 4.01], [3.21, 3.71, 4.58], [0.9, 5.24, 5.1], [0.9, 2.46, 5.64], [-1.4, 4.01, 6.19], [3.2, 5.55, 6.71], [0.9, 7.09, 7.24], [0.9, 4.32, 7.79], [0.89, 1.54, 8.32], [-1.4, 3.07, 8.89], [3.19, 4.61, 9.41], [0.89, 6.19, 9.91], [0.9, 3.36, 10.48], [-1.43, 4.82, 11.08], [3.2, 6.47, 11.52], [3.26, 3.79, 12.29], [0.9, 5.3, 12.49], [0.87, 2.37, 13.15], [1.54, 4.32, 14.81], [1.34, 7.01, 14.98], [3.9, 5.58, 15.3], [-0.94, 3.97, 16.06], [1.38, 2.39, 16.69], [1.39, 5.26, 17.3], [3.67, 3.7, 17.73], [-0.92, 2.14, 18.27], [-0.92, 4.89, 18.83], [1.38, 3.36, 19.38], [1.38, 6.15, 19.94], [3.68, 4.6, 20.46], [-0.92, 3.06, 20.99], [1.38, 1.52, 21.54], [1.38, 4.29, 22.08], [1.38, 7.07, 22.62], [3.68, 5.53, 23.15], [-0.92, 4.0, 23.7], [1.38, 2.42, 24.2], [1.36, 5.23, 24.78], [3.71, 3.71, 25.27], [-0.92, 2.14, 25.82], [-0.91, 4.85, 26.57], [7.82, 6.21, 2.43], [7.81, 3.35, 3.0], [5.53, 4.9, 3.43], [10.12, 6.49, 4.01], [10.12, 3.71, 4.59], [7.82, 5.24, 5.1], [7.82, 2.45, 5.65], [5.52, 4.01, 6.17], [10.11, 5.56, 6.7], [7.81, 7.11, 7.24], [7.82, 4.31, 7.79], [7.82, 1.53, 8.34], [5.53, 3.07, 8.85], [10.12, 4.61, 9.39], [7.82, 6.19, 9.87], [7.86, 3.36, 10.52], [5.52, 4.89, 10.96], [10.13, 6.49, 11.48], [10.09, 3.76, 12.29], [7.85, 5.4, 12.46], [7.79, 1.78, 13.6], [5.8, 3.84, 13.61], [8.36, 4.24, 14.72], [8.22, 7.0, 14.95], [10.76, 5.56, 15.35], [6.0, 3.98, 16.27], [8.3, 2.39, 16.7], [8.33, 5.25, 17.25], [10.59, 3.7, 17.74], [6.0, 2.13, 18.33], [6.0, 4.9, 18.88], [8.3, 3.36, 19.38], [8.3, 6.15, 19.93], [10.6, 4.6, 20.47], [6.0, 3.06, 21.01], [8.3, 1.52, 21.53], [8.3, 4.29, 22.08], [8.3, 7.07, 22.61], [10.6, 5.53, 23.16], [6.0, 4.0, 23.7], [8.3, 2.42, 24.2], [8.28, 5.23, 24.78], [10.63, 3.71, 25.27], [6.0, 2.14, 25.82], [6.01, 4.86, 26.57], [5.51, 10.53, 2.43], [5.5, 7.66, 2.99], [3.22, 9.21, 3.43], [7.82, 10.8, 4.02], [7.82, 8.03, 4.58], [5.51, 9.55, 5.09], [5.51, 6.77, 5.64], [3.21, 8.33, 6.17], [7.81, 9.87, 6.71], [5.51, 11.41, 7.23], [5.51, 8.63, 7.78], [5.51, 5.85, 8.31], [3.21, 7.38, 8.85], [7.8, 8.97, 9.44], [5.51, 10.51, 9.88], [5.54, 7.7, 10.48], [3.17, 9.21, 10.95], [7.82, 8.15, 12.24], [5.53, 9.67, 12.44], [5.48, 6.58, 13.13], [3.37, 8.24, 13.62], [6.0, 8.61, 14.8], [5.94, 11.36, 15.03], [8.43, 9.83, 15.41], [3.67, 8.27, 16.28], [6.0, 6.72, 16.74], [6.01, 9.57, 17.29], [8.29, 8.01, 17.74], [3.69, 6.43, 18.31], [3.69, 9.21, 18.89], [6.0, 7.68, 19.4], [6.0, 10.46, 19.94], [8.3, 8.92, 20.46], [3.69, 7.37, 21.01], [5.99, 5.84, 21.54], [6.0, 8.61, 22.08], [6.0, 11.39, 22.62], [8.29, 9.85, 23.15], [3.7, 8.31, 23.7], [5.99, 6.73, 24.2], [5.98, 9.55, 24.78], [8.32, 8.02, 25.27], [3.69, 6.46, 25.82], [3.7, 9.17, 26.57], [12.43, 10.53, 2.43], [12.42, 7.66, 2.99], [10.14, 9.22, 3.42], [14.74, 10.8, 4.01], [14.74, 8.03, 4.58], [12.43, 9.56, 5.09], [12.42, 6.77, 5.64], [10.13, 8.33, 6.16], [14.74, 9.87, 6.7], [12.44, 11.41, 7.24], [12.43, 8.64, 7.77], [12.43, 5.85, 8.31], [10.12, 7.41, 8.83], [14.74, 8.93, 9.4], [12.44, 10.52, 9.89], [12.4, 7.72, 10.45], [10.08, 9.26, 10.97], [14.8, 10.76, 11.54], [14.56, 8.1, 12.18], [12.41, 9.71, 12.48], [12.35, 6.59, 13.12], [10.26, 8.27, 13.62], [12.93, 8.59, 14.79], [12.9, 11.32, 14.97], [15.23, 9.86, 15.6], [10.6, 8.25, 16.27], [12.91, 6.7, 16.75], [12.91, 9.56, 17.31], [15.23, 8.0, 17.76], [10.61, 6.43, 18.32], [10.6, 9.22, 18.89], [12.91, 7.68, 19.4], [12.92, 10.47, 19.94], [15.22, 8.91, 20.46], [10.61, 7.37, 21.01], [12.91, 5.83, 21.54], [12.92, 8.61, 22.08], [12.91, 11.39, 22.62], [15.21, 9.85, 23.16], [10.62, 8.31, 23.7], [12.91, 6.74, 24.2], [12.9, 9.54, 24.78], [15.24, 8.02, 25.27], [10.61, 6.46, 25.83], [10.62, 9.17, 26.57], [-1.65, 2.76, 12.96]]}, "run_times": ["search for forms and paths on the learned potential PET-MAD, 22 runs (107 to 209 atoms): 2 to 2,301 s each on 8 vCPUs (AMD EPYC, Intel Xeon).", "search for forms and paths on the learned potential PET-MAD, 2 runs (207 to 209 atoms): 4,812 to 7,426 s each on 16 vCPUs (AMD EPYC).", "r²SCAN relaxations of forms, paths and saddles in the DFT code, 36 runs (107 to 209 atoms): 45 to 836 s each on 8 vCPUs (AMD EPYC).", "r²SCAN single point, with a search for lower electronic states, in the DFT code, 10 runs (207 to 209 atoms): 18 to 28 s each on one H200.", "PBEsol stresses of the perfect crystal, for its lattice, in the DFT code (1 atoms): 4 s on 16 vCPUs (AMD EPYC).", "PBEsol single point, with a search for lower electronic states, in the DFT code (208 atoms): 18 s on one H100.", "PBEsol single point, with a search for lower electronic states, in the DFT code, 7 runs (207 to 209 atoms): 14 to 20 s each on one H200.", "RPBE stresses of the perfect crystal, for its lattice, in the DFT code (1 atoms): 4 s on 16 vCPUs (AMD EPYC).", "RPBE single point, with a search for lower electronic states, in the DFT code, 7 runs (207 to 209 atoms): 14 to 21 s each on one H200.", "RPBE single point, with a search for lower electronic states, in the DFT code (208 atoms): 19 s on one H100.", "r²SCAN single point, with a search for lower electronic states, in the DFT code, 6 runs (207 to 208 atoms): 175 to 277 s each on 16 vCPUs (AMD EPYC, Intel Xeon).", "PBEsol single point, with a search for lower electronic states, in the DFT code (208 atoms): 104 s on 16 vCPUs (AMD EPYC).", "RPBE single point, with a search for lower electronic states, in the DFT code (208 atoms): 112 s on 16 vCPUs (AMD EPYC).", "r²SCAN single point, with a search for lower electronic states, in the DFT code, 6 runs (107 to 108 atoms): 85 to 119 s each on 8 vCPUs (AMD EPYC).", "PBEsol single point, with a search for lower electronic states, in the DFT code, 4 runs (107 to 108 atoms): 39 to 61 s each on 8 vCPUs (AMD EPYC).", "RPBE single point, with a search for lower electronic states, in the DFT code, 4 runs (107 to 108 atoms): 46 to 50 s each on 8 vCPUs (AMD EPYC)."]}